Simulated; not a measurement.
{"formula": "MgCdSnO4", "space_group": "Imma", "property": "band gap", "method": {"name": "HSE06, without phonons or spin–orbit coupling, but for the values that name the coupling", "program": "dft", "known_error": "In our tests on 31 oxides and halides of Zn, Cd, Ga, In, Ge, Sn or Sb, HSE06's gap was nearly always narrower than the measured one, by 0.55 eV on average."}, "notes": ["HSE06's band edges were sought on its k-mesh, at points where the ground state's bands lie at or near their edges, and where its own levels pointed to a narrower gap. So a place that symmetry doesn't fix is usually taken from those bands, and is only rough.", "The change that spin–orbit coupling makes to the gap is from HSE06 made self-consistent with it.", "Coordinates of k are in the reciprocal axes of the conventional cell."], "values": {"band_gap_eV": 3.23, "gap_type": "indirect, but nearly direct", "valence_top_at": "near k = (0.28, 0, 0)", "conduction_bottom_at": "Γ", "least_direct_gap_eV": 3.26, "least_direct_gap_at": "Γ", "band_gap_with_spin_orbit_eV": 3.23, "gap_type_with_spin_orbit": "indirect", "least_direct_gap_with_spin_orbit_eV": 3.26}, "structure": {"cell": {"a": 6.232, "b": 6.388, "c": 8.918}, "sites": [["Mg", "4c", 0.25, 0.25, 0.25], ["Cd", "4e", 0, 0.25, 0.6409], ["Sn", "4a", 0, 0, 0], ["O", "8h", 0, 0.0324, 0.227], ["O", "8i", 0.2204, 0.25, 0.0088]], "relaxed_in": "r²SCAN", "starting_structure": "a guess, made by putting other elements into another crystal's structure, and relaxing or resizing it with learned potentials"}, "ground_state": {"method": "r²SCAN", "program": "dft", "energy_above_hull_meV_per_atom": 0, "band_gap_eV": 2.23, "band_gap_with_spin_orbit_eV": 2.23, "magnetic_order": "none"}, "notes_on_the_results": {"notes": ["At their nearest, the two edges' k-points lie 0.28 Å⁻¹ apart."]}, "run_times": {"this_property": ["HSE06 single point with band energies, 2 runs (14 atoms): 10 s (3×3×3 k-mesh, bands at 1 k-point) and 22 s (4×4×4 k-mesh, bands at 2 k-points) on 16 vCPUs.", "HSE06+SOC single point with band energies (14 atoms, 3×3×3 k-mesh, bands at 1 k-point): 29 s on 16 vCPUs (AMD EPYC).", "Together these used 16 vCPU-minutes."]}}